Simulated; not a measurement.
{"formula": "Sr2SnN2", "space_group": "Cmce", "property": "Bader charges", "method": {"name": "r²SCAN, with Bader's analysis of the density", "program": "our DFT code", "known_error": "In our tests on over 100 crystals, our DFT code's and VASP's mean charges of an element differed by 0.01 e in the median, and by about 0.3 e at most, in perchlorates, where our DFT code's match a calculation with all the electrons."}, "notes": ["A Bader charge is not an oxidation state: in a salt it's usually smaller, and in an alloy it also counts how the atoms share the space.", "Our own script averages the atoms' charges, and gives any maximum of the density on a bond between two like atoms of a non-metal or metalloid to those atoms.", "Electrons between the atoms, as in an electride, count as an atom's unless the density has a maximum there.", "The values leave out spin–orbit coupling."], "caution": "The crystal's structure or ground state is in some doubt; see the notes after the results.", "structure": {"cell": {"a": 5.435, "b": 11.75, "c": 12.643}, "sites": [["Sr", "8f", 0, 0.0422, 0.1403], ["Sr", "8f", 0, 0.1414, 0.55], ["Sn", "8f", 0, 0.2433, 0.3153], ["N", "8f", 0, 0.0708, 0.3586], ["N", "8f", 0, 0.1553, 0.949]], "relaxed_in": "r²SCAN", "starting_structure": "a guess, made by putting other elements into another crystal's structure, and relaxing or resizing it with learned potentials"}, "values": {"mean_charges_e": {"Sr": 1.45, "Sn": 0.59, "N": -1.74}, "mean_basin_volumes_Å3": {"Sr": 18.2, "Sn": 25.8, "N": 19.3}}, "ground_state": {"method": "r²SCAN", "program": "our DFT code", "energy_above_hull_meV_per_atom": 5, "magnetic_order": "none"}, "notes_on_the_results": {"notes": ["The remaining notes are on the crystal's structure and ground state.", "The crystal lies 5 meV per atom above another structure of this formula, one built by analogy with a form of Sr₂GeN₂, in space group P4_2/mbc.", "The ground state's bands, in r²SCAN, touch or overlap only slightly, and that functional can close a real gap."]}, "run_times": {"this_property": ["Our DFT code, r²SCAN single point with Bader charges (20 atoms, 240 k-points): 21 s on 16 vCPUs (AMD EPYC)."]}}